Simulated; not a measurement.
{"series": "Single impacts of Ar at 25 eV on bare faces of the class: layered, along the normal, aimed at a point 0.1 Å from the middle of the widest gap between the top atoms", "what_changes": "the material or face, and with it the cell", "about": "These values are gathered from the members' own records, and the series may have further members that aren't given here. A pair of members is compared in the methods that have both. The methods disagree on it if two put it in opposite orders, each by more than any stated margin, and it's otherwise too close to tell if one is within that margin. Signs are counted likewise. A percentage is null where the mean size is within the margin. Agreement between methods doesn't show that they're right.", "quantities": [{"quantity": "the share of its energy that the projectile takes away, in %", "methods_and_checks": [{"for": ["a free monolayer of h-BN", "a monolayer of MoS₂", "a monolayer of WSe₂", "a monolayer of WS₂"], "about": "Each value is from one trajectory of a neutral atom into a slab at rest, by Born–Oppenheimer dynamics in VASP in the functional that is named. It hasn't been checked against measurements. The periodic cells are small, which can change what leaves and the damage. Such cells were tested against much larger ones with Ar, on a learned potential. Where either cell lost an atom off its top, both lost as many in about 70%. The counts of broken bonds differed by 28% of their mean. Bonds are judged by distance."}, {"for": ["a free sheet of graphene"], "about": "Each value is from one trajectory of a neutral atom into a slab at rest, by Born–Oppenheimer dynamics in VASP in the functional that is named. In r²SCAN this method passed our check against measured scattering and trapping of noble gases on graphite, which doesn't test damage or sputtering. The periodic cells are small, which can change what leaves and the damage. Such cells were tested against much larger ones with Ar, on a learned potential. Where either cell lost an atom off its top, both lost as many in about 70%. The counts of broken bonds differed by 28% of their mean. Bonds are judged by distance."}], "members": [{"member": "a free monolayer of h-BN", "note": "In r²SCAN: The Ar is reflected, and keeps 1.33 eV (5.3% of its energy). Nothing else leaves within 172 fs. No bond is left broken or new.", "r²SCAN": 5.3}, {"member": "a free sheet of graphene", "note": "In r²SCAN: The Ar is reflected, and keeps 1.69 eV (6.7% of its energy). Nothing else leaves within 147 fs. No bond is left broken or new.", "r²SCAN": 6.7}, {"member": "a monolayer of MoS₂", "note": "In r²SCAN: The Ar is reflected, and keeps 5.10 eV (20.4% of its energy). Nothing else leaves within 600 fs. No bond is left broken or new.", "r²SCAN": 20.4}, {"member": "a monolayer of WSe₂", "note": "In r²SCAN: The Ar is reflected, and keeps 4.86 eV (19.4% of its energy). Nothing else leaves within 318 fs. No bond is left broken or new.", "r²SCAN": 19.4}, {"member": "a monolayer of WS₂", "note": "In r²SCAN: The Ar is reflected, and keeps 11.64 eV (46.5% of its energy). Nothing else leaves within 343 fs. No bond is left broken or new.", "r²SCAN": 46.5}]}, {"quantity": "the projectile's greatest depth beneath the host's highest atom, in Å", "methods_and_checks": [{"for": ["a free monolayer of h-BN", "a monolayer of MoS₂", "a monolayer of WSe₂", "a monolayer of WS₂"], "about": "Each value is from one trajectory of a neutral atom into a slab at rest, by Born–Oppenheimer dynamics in VASP in the functional that is named. It hasn't been checked against measurements."}, {"for": ["a free sheet of graphene"], "about": "Each value is from one trajectory of a neutral atom into a slab at rest, by Born–Oppenheimer dynamics in VASP in the functional that is named. In r²SCAN this method passed our check against measured scattering and trapping of noble gases on graphite, which doesn't test damage or sputtering."}], "members": [{"member": "a free monolayer of h-BN", "r²SCAN": -0.71}, {"member": "a free sheet of graphene", "r²SCAN": -0.86}, {"member": "a monolayer of MoS₂", "r²SCAN": 0.66}, {"member": "a monolayer of WSe₂", "r²SCAN": 0.48}, {"member": "a monolayer of WS₂", "r²SCAN": 0.42}]}, {"quantity": "the greatest kinetic energy of any of the slab's atoms, in eV", "methods_and_checks": [{"for": ["a free monolayer of h-BN", "a monolayer of MoS₂", "a monolayer of WSe₂", "a monolayer of WS₂"], "about": "Each value is from one trajectory of a neutral atom into a slab at rest, by Born–Oppenheimer dynamics in VASP in the functional that is named. It hasn't been checked against measurements."}, {"for": ["a free sheet of graphene"], "about": "Each value is from one trajectory of a neutral atom into a slab at rest, by Born–Oppenheimer dynamics in VASP in the functional that is named. In r²SCAN this method passed our check against measured scattering and trapping of noble gases on graphite, which doesn't test damage or sputtering."}], "members": [{"member": "a free monolayer of h-BN", "r²SCAN": 3.21}, {"member": "a free sheet of graphene", "r²SCAN": 2.18}, {"member": "a monolayer of MoS₂", "r²SCAN": 1.72}, {"member": "a monolayer of WSe₂", "r²SCAN": 2.3}, {"member": "a monolayer of WS₂", "r²SCAN": 2.26}]}, {"quantity": "the potential energy at the step with the greatest force on the projectile, in eV", "methods_and_checks": ["Single points in VASP on structures from one r²SCAN trajectory for each member, counted from the slab at rest and the projectile far away. All the methods share those structures, and what an impact leaves is partly chance, so their agreement doesn't make a jump between members a trend. No such energy has been checked against a measurement."], "members": [{"member": "a free monolayer of h-BN", "r²SCAN": 13.08, "r²SCAN+rVV10": 12.93, "PBEsol": 12.08, "RPBE": 13.32}, {"member": "a free sheet of graphene", "r²SCAN": 14.74, "r²SCAN+rVV10": 14.58, "PBEsol": 13.65, "RPBE": 14.92}, {"member": "a monolayer of MoS₂", "r²SCAN": 11.1, "r²SCAN+rVV10": 10.9, "PBEsol": 10.01, "RPBE": 11.46, "HSE06": 10.94}, {"member": "a monolayer of WSe₂", "r²SCAN": 12.12, "r²SCAN+rVV10": 11.93, "PBEsol": 11.08, "RPBE": 12.53}, {"member": "a monolayer of WS₂", "r²SCAN": 11.3, "r²SCAN+rVV10": 11.1, "PBEsol": 10.21, "RPBE": 11.69}], "agreement": {"margin": 0.2, "all methods": {"on_each_member's_sign": {"agree": 5, "disagree": 0}, "on_each_pair's_order": {"agree": 9, "disagree": 0, "too_close_to_tell": 1}}, "r²SCAN+rVV10 against r²SCAN": {"on_each_member's_sign": {"agree": 5, "disagree": 0}, "on_each_pair's_order": {"agree": 9, "disagree": 0, "too_close_to_tell": 1}, "mean_difference": -0.18, "mean_absolute_difference_as_percent_of_the_mean_size": 1.4, "mean_absolute_difference_in_changes_between_members_as_percent_of_their_mean_size": 1.5}, "PBEsol against r²SCAN": {"on_each_member's_sign": {"agree": 5, "disagree": 0}, "on_each_pair's_order": {"agree": 9, "disagree": 0, "too_close_to_tell": 1}, "mean_difference": -1.06, "mean_absolute_difference_as_percent_of_the_mean_size": 8.5, "mean_absolute_difference_in_changes_between_members_as_percent_of_their_mean_size": 2.5}, "RPBE against r²SCAN": {"on_each_member's_sign": {"agree": 5, "disagree": 0}, "on_each_pair's_order": {"agree": 9, "disagree": 0, "too_close_to_tell": 1}, "mean_difference": 0.316, "mean_absolute_difference_as_percent_of_the_mean_size": 2.5, "mean_absolute_difference_in_changes_between_members_as_percent_of_their_mean_size": 6.7}}}]}